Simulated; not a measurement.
{"material": "I4/mmm Pt₂Si(100) on P4/nmm NdSF(001)", "family": "metals on semiconductors and insulators", "design": {"substrate": "NdSF", "film": "Pt2Si", "fit": 1}, "method": "One abrupt interface between two stoichiometric slabs in vacuum, at 0 K, with the film strained to the substrate. Indices are on the axes of each space group's standard setting. Each crystal was relaxed beforehand in r²SCAN+rVV10 in VASP. The learned potential PET-MAD ranked its faces and endings, and with D3 chose the arrangement, and but for magnetic metals and some other magnets set the film's thinning and inner displacements and each slab's far face, which DFT holds as they are. r²SCAN+rVV10 in our DFT code (PAW, 480 eV, dipole correction) relaxed up to 6 Å on each side of the interface, and the same atoms of each slab alone, for up to three pairs of endings. The values are those of the pair with the highest work of separation less the cost of its two cuts, which is the potential's less what the bare slabs gain in DFT. Band edges are those of the unstrained bulk crystals in HSE06, plus any spin–orbit shift from r²SCAN in VASP, lined up by the atoms' potentials in each slab's middle, and followed to the interface along any field there.", "check_against_measurements": {"summary": "The barriers were compared with published measurements on 249 pairs, whatever face was measured and with a pair's two barriers related by its measured gap, and were 0.45 eV off for electrons and 0.53 for holes (root mean square), with the largest misses on wide gaps. Their differences between two substrates under one metal beat predicting none, though for electrons only narrowly without the gaps of over 5 eV, but those between two metals on one substrate didn't: they were 0.44 eV off against 0.38, though 70% of those measured at 0.2 eV or more had the right sign. The works were compared with those of 62 pairs, mostly from liquid drops on ceramics or glass and then raised by 28% (the median by which the solid metals' calculated surface energies exceed their liquids' measured surface tensions), and were 0.76 J/m² too high on average, most of all on nitrides, SiC and diamond, and their differences were worse than predicting none (1.04 against 0.54 J/m²). The dipole is unchecked. Where two metals' barriers were calculated to differ by 0.65 eV or more, the measured difference was typically a third of that, so a ranking of metals is the calculation's, and may not hold in real contacts. The 25 electron barriers that were calculated at 0.6 eV or less, with 1.5 eV or more for holes, were 0.5 eV too low on average. About a fifth of the library was added after this comparison: most of its magnets, ordered alloys and semimetals, every crystal of over 24 atoms, and those with Pr, Nd or a noble gas. Eleven electron barriers with those metals, seven of them Cr's, were then 0.77 eV off, or 0.43 without Cr on BN, which was 2.2 eV too low. Three more were stopped unfinished.", "properties": {"electron barrier": {"bar": "missed, with an error in a change of substrate of 0.63 eV, against a bar of 0.40 and 1.31 for predicting no change", "least_change_taken_as_resolved": "0.65 eV"}, "hole barrier": {"bar": "missed, with an error in a change of substrate of 0.80 eV, against a bar of 0.40 and 1.71 for predicting no change", "least_change_taken_as_resolved": "0.8 eV"}}, "failed": {"a barrier's change between two metals on one substrate": "an error of 0.44 eV, against a bar of 0.40 and 0.38 for predicting no change", "work of separation": "an error in a change of 1.04 J/m², against a bar of 0.45 and 0.54 for predicting no change"}}, "known_limit": "Against measurements of liquid metals on crystals with a gap, this method's works of separation did worse than predicting no change. They are those of ideal, clean faces, and can be many times the measured ones, above all on diamond, SiC and nitrides.", "warnings": ["The 4f electrons of Nd are held in the core, as for a trivalent atom, by pslibrary's PAW files with an added f projector that was set by agreement with VASP.", "In real NdSF, 4f levels can lie inside this gap, which may then be narrower, and neither code has them.", "Nothing tests how far the two crystals would react in time, or whether this interface could be grown. Other faces, endings or oxygen contents can give very different values."], "caution": "Some of these results are doubtful; see the notes after them.", "substrate": {"formula": "NdSF", "space_group": "P4/nmm", "lattice_lengths_A": [3.932, 3.932, 6.899], "face": "(001)", "cells_in_the_ending": 1, "outer_planes_before_relaxing": "S, Nd at 0.9 Å, F₂ at 2.4 Å", "on_the_relaxed_bare_face": "each element's outermost atom lies at a depth of 0.0 Å for S, 0.9 Å for Nd and 2.5 Å for F", "hse06_gap_eV": 2.05, "r2scan_rvv10_gap_without_spin_orbit_coupling_eV": 1.61, "spin_orbit_coupling_included": true, "bare_ionisation_energy_eV": 6.93, "bare_electron_affinity_eV": 4.88}, "film": {"formula": "Pt2Si", "space_group": "I4/mmm", "lattice_lengths_A": [3.938, 3.938, 5.954], "face": "(100)", "cells_in_the_ending": 1, "outer_planes_before_relaxing": "Pt₂Si, Pt₂Si at 2.0 Å", "on_the_relaxed_bare_face": "each element's outermost atom lies at a depth of 0.0 Å for Si and 0.1 Å for Pt", "note": "The lattice lengths are the unstrained crystal's, and the bare levels the strained film's.", "bare_work_function_eV": 5.32}, "fit": "2 cells of Pt₂Si(100) on 3 of NdSF(001), with [010] along [100], in 46.4 Å² and 90 atoms; the film is strained by −0.1% and −0.9% in the plane and +0.8% along its normal", "values": {"electron_barrier_eV": -0.09, "hole_barrier_eV": 2.14, "work_of_separation_J_per_m2": 1.08, "shortest_distance_across_A": 2.42, "interface_dipole_eV": 0.53}, "standard_errors": {"electron_barrier_eV": 0.2, "hole_barrier_eV": 0.2, "interface_dipole_eV": 0.2}, "definitions": {"electron_barrier_eV": "The substrate's conduction edge less the Fermi level.", "hole_barrier_eV": "The Fermi level less the substrate's valence edge.", "work_of_separation_J_per_m2": "The energy to part the interface into two relaxed slabs, with the film still strained.", "shortest_distance_across_A": "The shortest distance between an atom of the substrate and one of the film.", "interface_dipole_eV": "How far joining raises the film's levels against the substrate's, from where a common vacuum level puts them.", "standard_errors": "Rough allowances for tied endings, a field in a slab, charge in r²SCAN's bands or a semimetal's gap on the k-mesh. They aren't statistical, and leave out the method's own error."}, "search": ["the learned potential PET-MAD, with D3's dispersion, relaxed 32 placings, and has a work of separation of 1.21 J/m² for this one", "NdSF ends, before relaxing and in one cell of its face, in S, Nd at 0.9 Å, F₂ at 2.4 Å", "Pt₂Si ends, before relaxing and in one cell of its face, in Pt₂Si, Pt₂Si at 2.0 Å", "the potential has no spin, and was given La in place of Nd"], "other_endings": [], "bonding": "shortest distance across 2.42 Å (Pt–S, the film's atom first); contacts within 1.17 times their covalent radii and 0.7 Å of both atoms' shortest: Pt–S 8.6 per nm² at 2.42–2.58 Å, Si–Nd 4.3 per nm² at 3.42 Å", "structure": {"cell_A": [[3.932, 0.0, 0.0], [0.0, 11.796, 0.0], [0.0, 0.0, 44.8]], "symbols": "S Nd F F Nd S S Nd F F Nd S S Nd F F Nd S S Nd F F Nd S S Nd F F Nd S S Nd F F Nd S S Nd F F Nd S S Nd F F Nd S S Nd F F Nd S Pt Pt Si Pt Pt Si Pt Pt Si Pt Pt Si Pt Pt Si Pt Pt Si Pt Pt Si Pt Pt Si Pt Pt Si Pt Pt Si Pt Pt Si Pt Pt Si", "substrate_atoms": 54, "positions_from_the_learned_potential_A": [[1.97, 11.8, 6.72], [0.01, 1.96, 7.67], [0.01, 11.79, 9.33], [1.97, 1.96, 9.33], [1.97, 11.79, 10.97], [0.0, 1.97, 11.87], [1.97, 0.0, 13.92], [0.0, 1.97, 14.77], [0.0, 0.0, 16.35], [1.97, 1.97, 16.35], [1.97, 0.0, 17.92], [0.0, 1.97, 18.77], [1.97, 0.0, 20.82], [0.0, 1.95, 21.68], [3.93, 11.74, 23.42], [1.97, 1.92, 23.34], [1.98, 11.77, 25.03], [0.02, 2.05, 25.74], [1.97, 3.93, 6.72], [0.01, 5.89, 7.67], [0.01, 3.93, 9.33], [1.97, 5.89, 9.33], [1.97, 3.93, 10.97], [0.0, 5.9, 11.87], [1.97, 3.93, 13.92], [0.0, 5.9, 14.77], [0.0, 3.93, 16.35], [1.97, 5.9, 16.35], [1.97, 3.93, 17.92], [0.0, 5.9, 18.77], [1.97, 3.93, 20.82], [0.0, 5.91, 21.68], [0.01, 3.93, 23.28], [1.97, 5.94, 23.34], [2.0, 3.93, 24.88], [0.02, 5.82, 25.73], [1.97, 7.86, 6.72], [0.01, 9.82, 7.67], [0.01, 7.86, 9.33], [1.97, 9.83, 9.33], [1.97, 7.86, 10.97], [0.0, 9.83, 11.87], [1.97, 7.86, 13.92], [0.0, 9.83, 14.77], [0.0, 7.86, 16.35], [1.97, 9.83, 16.35], [1.97, 7.86, 17.92], [0.0, 9.83, 18.77], [1.97, 7.86, 20.82], [3.93, 9.83, 21.7], [3.93, 7.91, 23.42], [1.96, 9.83, 23.43], [1.98, 7.88, 25.03], [3.91, 9.83, 26.1], [1.65, 11.23, 37.99], [1.65, 8.42, 38.0], [3.62, 9.82, 38.08], [3.62, 8.34, 36.04], [3.62, 11.31, 36.04], [1.65, 0.98, 36.16], [1.65, 11.31, 34.09], [1.65, 8.34, 34.09], [3.62, 9.83, 34.1], [3.61, 8.35, 32.13], [3.61, 11.3, 32.13], [1.64, 0.99, 32.12], [1.63, 11.26, 30.18], [1.63, 8.39, 30.18], [3.6, 9.83, 30.08], [3.54, 8.31, 28.11], [3.54, 11.34, 28.1], [1.55, 0.94, 28.32], [1.65, 5.33, 37.99], [1.65, 2.52, 38.0], [3.62, 3.93, 38.08], [3.62, 2.44, 36.04], [3.62, 5.41, 36.04], [1.65, 6.88, 36.16], [1.65, 5.41, 34.09], [1.65, 2.44, 34.09], [3.62, 3.93, 34.1], [3.61, 2.48, 32.1], [3.61, 5.38, 32.1], [1.64, 6.86, 32.12], [1.63, 5.37, 30.14], [1.63, 2.48, 30.14], [3.59, 3.93, 29.99], [3.46, 2.42, 28.05], [3.46, 5.43, 28.05], [1.55, 6.92, 28.33]], "relaxed_positions_A": [[1.97, 11.8, 6.72], [0.01, 1.96, 7.67], [0.01, 11.79, 9.33], [1.97, 1.96, 9.33], [1.97, 11.79, 10.97], [0.0, 1.97, 11.87], [1.97, 0.0, 13.92], [0.0, 1.97, 14.77], [0.0, 0.0, 16.35], [1.97, 1.97, 16.35], [1.97, 0.0, 17.92], [0.0, 1.97, 18.77], [1.97, 0.0, 20.82], [0.01, 1.96, 21.66], [3.93, 11.75, 23.32], [1.97, 1.93, 23.24], [1.99, 11.78, 24.9], [0.04, 2.06, 25.57], [1.97, 3.93, 6.72], [0.01, 5.89, 7.67], [0.01, 3.93, 9.33], [1.97, 5.89, 9.33], [1.97, 3.93, 10.97], [0.0, 5.9, 11.87], [1.97, 3.93, 13.92], [0.0, 5.9, 14.77], [0.0, 3.93, 16.35], [1.97, 5.9, 16.35], [1.97, 3.93, 17.92], [0.0, 5.9, 18.77], [1.97, 3.93, 20.82], [0.0, 5.91, 21.66], [0.02, 3.93, 23.17], [1.97, 5.93, 23.24], [2.02, 3.93, 24.75], [0.04, 5.8, 25.57], [1.97, 7.86, 6.72], [0.01, 9.82, 7.67], [0.01, 7.86, 9.33], [1.97, 9.83, 9.33], [1.97, 7.86, 10.97], [0.0, 9.83, 11.87], [1.97, 7.86, 13.92], [0.0, 9.83, 14.77], [0.0, 7.86, 16.35], [1.97, 9.83, 16.35], [1.97, 7.86, 17.92], [0.0, 9.83, 18.77], [1.97, 7.86, 20.82], [3.93, 9.83, 21.68], [3.93, 7.91, 23.32], [1.96, 9.83, 23.34], [1.99, 7.88, 24.9], [3.92, 9.83, 25.89], [1.59, 11.23, 37.84], [1.59, 8.42, 37.85], [3.56, 9.83, 37.93], [3.56, 8.34, 35.89], [3.56, 11.31, 35.89], [1.59, 0.98, 36.0], [1.59, 11.31, 33.93], [1.59, 8.34, 33.93], [3.56, 9.83, 33.94], [3.55, 8.36, 31.96], [3.55, 11.3, 31.96], [1.58, 0.99, 31.96], [1.57, 11.27, 30.01], [1.57, 8.39, 30.01], [3.54, 9.83, 29.94], [3.49, 8.34, 27.95], [3.49, 11.32, 27.95], [1.53, 0.94, 28.14], [1.59, 5.33, 37.84], [1.59, 2.52, 37.85], [3.56, 3.93, 37.93], [3.56, 2.44, 35.89], [3.56, 5.41, 35.89], [1.59, 6.88, 36.0], [1.59, 5.41, 33.93], [1.59, 2.44, 33.93], [3.56, 3.93, 33.94], [3.55, 2.48, 31.93], [3.55, 5.38, 31.93], [1.58, 6.86, 31.96], [1.58, 5.38, 29.97], [1.58, 2.47, 29.97], [3.55, 3.93, 29.86], [3.46, 2.42, 27.91], [3.46, 5.44, 27.91], [1.53, 6.92, 28.14]], "largest_force_eV_per_A": 0.02}, "notes_on_the_results": {"warnings": ["The Fermi level has reached r²SCAN's own conduction band, whose carriers hold it back, so the barriers are less sure. The edges are read just behind the relaxed atoms.", "A negative barrier's size isn't reliable, since the edges were corrected after the charge had settled, and the k-mesh misses the band's extremum. It means that there is little or no barrier, and that the other is about the gap."]}, "run_times": ["structure search with the learned potential PET-MAD and D3 (90 atoms): 121 s on 16 vCPUs (AMD EPYC).", "r²SCAN+rVV10 potentials and edges of a bulk crystal in our DFT code (6 atoms): 4 s on 16 vCPUs (AMD EPYC).", "HSE06 band edges of a bulk crystal in our DFT code (6 atoms): 16 s on 16 vCPUs (AMD EPYC).", "r²SCAN+rVV10 relaxation of a slab in our DFT code, 3 runs (36 to 90 atoms): 86 to 484 s each on 16 vCPUs (Intel Xeon).", "r²SCAN+rVV10 single point of a slab in our DFT code, 3 runs (36 to 90 atoms): 39 to 334 s each on 16 vCPUs (Intel Xeon)."]}